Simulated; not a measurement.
{"series": "Thermal ALD from Co(acac)2 and SiH3N(CH3)2", "what_changes": "the film or its face", "about": "These values are gathered from the members' own records, and the series may have further members that aren't given here. A pair of members is compared in the methods that have both. The methods disagree on it if two put it in opposite orders, each by more than any stated margin, and it's otherwise too close to tell if one is within that margin. Signs are counted likewise. A percentage is null where the mean size is within the margin. Agreement between methods doesn't show that they're right.", "quantities": [{"quantity": "the lowest temperature at which the precursor by itself goes on depositing its metal, or a carbide, nitride, oxide or phosphide of it, in K", "methods_and_checks": ["Our own mean-field simulations of thermal ALD on one face of the film, every 25 °C from 50 to 650 °C, with rate constants from plane-wave DFT: rev-vdW-DF2's structures and vibrations, and each functional's single points. Doses are 10 Pa of the precursor for 2 s and 100 Pa of each co-reactant for 10 s. optB88-vdW is close kin to rev-vdW-DF2, and RPBE has no dispersion, which can give a molecule a false barrier to landing. The model has only the film's own surface and buries free carbon only where a quantity says so, so it can miss the decomposition that ends a real window. It assumes that by-products never return, so that an uphill cycle can run, that a dose of Si or B limits itself, and that just one layer of a compound film can react in a cycle, and mixes freely. It also assumes that H and a co-reactant's own species don't crowd the precursor's, though in DFT's layers they do. Many windows rest on that, so a note gives rev-vdW-DF2's value with shared crowding where it differs. Each cycle has its own list of steps, whose choice can change a carbon-bearing precursor's growth hundreds of times, and decide whether there is any. A full layer can jam, since a step's products need their whole size in it, which can give a false lack of growth. Growth can be very sensitive to those sizes: making one residue 7% smaller cut one cycle's a hundredfold, and giving fragments that differ only in H their own sizes, in place of one, moved some onsets by over 200 K, in several functionals alike. Growth counts as the film's where it's near its composition, the precursor doesn't go on depositing with its residues, and no one foreign solid stays favoured, with over one atom a nm² of its foreign elements on the face, through all the doses (in unlimited growth, the precursor's) of the last cycle, or of most of the last ones where they swing. One usually is after some dose, so a real film may be impure. Growth doesn't count as self-limited where a longer dose of the precursor, or of a co-reactant with Al or Zn, was found to raise the deposit steeply, to several layers. All four functionals put every checked deposition from a halide, a carbonyl or RuO4 too far uphill, by about half of its enthalpy's mean size, so a lack of growth, or etching, may be false even where they agree. This model missed our pass mark against published processes (70% of each outcome right, and temperatures within 50 K, better than guessing their median and 75% in order). So did an earlier version, whose cases guided its changes. It ran at its own doses, on flat faces, and is fitted to no case, but wasn't built blind to any. Growth counted, self-limited or not, at any temperature that the paper tried, unless one foreign solid stayed favoured. The figures are rev-vdW-DF2's. Its new cases are too few for a pass. Of 6 processes that grew the metal, it grew it in 3, but all of those are just old cases with one more dose. In 6 that grew an oxide or a nitride, it grew no metal, but nothing else either. For 7 precursors, its temperatures of decomposition were a mean 219 K from the published ones (42% of the absolute temperature; +162 K with its sign), or 120 K (23%; +40 K) if their carbon can become graphite, against 85 K for guessing their median. Many of the published ones are only upper bounds, and one is disputed. On the old cases, which are no test of the changes, it grew the metal in 19 of the 24 that did (RPBE in 4, and rev-vdW-DF2 in 2 if every adsorbate crowds every other), and wrongly in 3 of the 11 that didn't. It was off by 78 K (16%; +58 K) in 18 lowest reported temperatures of growth, against 47 K for guessing, and by 267 K (50%; +255 K) in 8 of decomposition, or 126 K (24%; +37 K) with graphite, against 86 K. Temperatures outside 50 to 650 °C count as those ends, and without graphite 9 of the 15 precursors didn't decompose below 650 °C. Most of the processes that grew the metal burn the ligands of Ru, Rh or Ir, and none confirms the model's growth from a chloride, or of a silicide or an aluminide. The model also missed our pass mark on published processes for Co, Cu, Ni, Pt, W and four nitrides, with no silicide or aluminide among them. They were listed beforehand, but the model was then changed after runs on closely related cycles, and a few weren't calculated. In rev-vdW-DF2 it grew the metal in 13 of 15 that did (7 if every adsorbate crowds every other, and 4 in RPBE), though two of those were only a Cu precursor's own decomposition. The count stayed at 13 until more of nitrogen's steps were added, which made it 14, but that came after these results had been seen, so the gain is no test. It grew the metal in just 2 of 12 more that had been set aside as poorer tests. It grew a conducting nitride in 2 of 10 that did, and only from 450 °C. Of 28 that gave an oxide, another nitride or nothing, it wrongly grew the conductor in 11 (4 with that crowding), and nothing in 14. With O₂ or O₃ as the only co-reactant, all 12 processes of Co, Cu, Ni and W really gave oxides, but it gave the metal in 7. It was off by a mean 122 K (23% of the absolute temperature; +89 K with its sign) in 11 lowest reported temperatures of growth, most of all on the nitrides, against 79 K for guessing their median. In 11 temperatures of decomposition, many only bounds and none on Cu or Ni, it was off by 264 K (51%; +264 K), or 135 K (26%; +84 K) with graphite, against 66 K. Those figures count as 650 °C the 2 that didn't grow below that, and the 7 that didn't decompose (1 with graphite)."], "members": [{"member": "CoSi(100)", "note": "No temperature can be given in r²SCAN+rVV10, optB88-vdW and RPBE. With shared crowding, 648 K. Any metal from the precursor by itself grows at this compound face's rates, though it would soon cover the face, so such growth may be false. The precursor's carbon has no sink in the model's main runs, so any that stays shuts the face, and limits the growth by assumption. A lack of deposition by the precursor alone, or a window's upper end, is therefore no sign that it's stable. In the other limit, if its carbon can also become graphite with no barrier, which may be too easy, the precursor alone still stops up to 650 °C in rev-vdW-DF2. Other residues, or fragments that don't reach bare C, can still shut the face, so that is no sign of stability either. Each functional takes free Co(acac)2 at its own lowest spin, with 1 unpaired electron in rev-vdW-DF2, but 3 in r²SCAN+rVV10. On the face they all began from rev-vdW-DF2's spin, so one that favours another may bind it too weakly, by up to several tenths of an eV.", "rev-vdW-DF2": 773.0}, {"member": "CoSi₂(110)", "note": "No temperature can be given in rev-vdW-DF2, r²SCAN+rVV10, optB88-vdW and RPBE. The precursor's carbon has no sink in the model's main runs, so any that stays shuts the face, and limits the growth by assumption. A lack of deposition by the precursor alone, or a window's upper end, is therefore no sign that it's stable. In the other limit, if its carbon can also become graphite with no barrier, which may be too easy, the precursor alone still stops up to 650 °C in rev-vdW-DF2. Other residues, or fragments that don't reach bare C, can still shut the face, so that is no sign of stability either. Each functional takes free Co(acac)2 at its own lowest spin, with 1 unpaired electron in rev-vdW-DF2, but 3 in r²SCAN+rVV10. On the face they all began from rev-vdW-DF2's spin, so one that favours another may bind it too weakly, by up to several tenths of an eV. Near or below the simulated amounts of O*, DFT's layers rebuild the face or react, so their saturation is unsure, and a real face may go on reacting."}, {"member": "CoSi₂(111)", "note": "No temperature can be given in RPBE. With shared crowding, 773 K. Any metal from the precursor by itself grows at this compound face's rates, though it would soon cover the face, so such growth may be false. The precursor's carbon has no sink in the model's main runs, so any that stays shuts the face, and limits the growth by assumption. A lack of deposition by the precursor alone, or a window's upper end, is therefore no sign that it's stable. In the other limit, if its carbon can also become graphite with no barrier, which may be too easy, the precursor alone still stops up to 650 °C in rev-vdW-DF2. Other residues, or fragments that don't reach bare C, can still shut the face, so that is no sign of stability either. Each functional takes free Co(acac)2 at its own lowest spin, with 1 unpaired electron in rev-vdW-DF2, but 3 in r²SCAN+rVV10. On the face they all began from rev-vdW-DF2's spin, so one that favours another may bind it too weakly, by up to several tenths of an eV. Near or below the simulated amounts of O*, DFT's layers rebuild the face or react, so their saturation is unsure, and a real face may go on reacting.", "rev-vdW-DF2": 748.0, "r²SCAN+rVV10": 823.0, "optB88-vdW": 798.0}]}, {"quantity": "the lowest temperature at which one dose of the precursor by itself leaves a C atom a nm² in broken ligands, in K", "methods_and_checks": ["Our own mean-field simulations of thermal ALD on one face of the film, every 25 °C from 50 to 650 °C, with rate constants from plane-wave DFT: rev-vdW-DF2's structures and vibrations, and each functional's single points. Doses are 10 Pa of the precursor for 2 s and 100 Pa of each co-reactant for 10 s. optB88-vdW is close kin to rev-vdW-DF2, and RPBE has no dispersion, which can give a molecule a false barrier to landing. The model has only the film's own surface and buries free carbon only where a quantity says so, so it can miss the decomposition that ends a real window. It assumes that by-products never return, so that an uphill cycle can run, that a dose of Si or B limits itself, and that just one layer of a compound film can react in a cycle, and mixes freely. It also assumes that H and a co-reactant's own species don't crowd the precursor's, though in DFT's layers they do. Many windows rest on that, so a note gives rev-vdW-DF2's value with shared crowding where it differs. Each cycle has its own list of steps, whose choice can change a carbon-bearing precursor's growth hundreds of times, and decide whether there is any. A full layer can jam, since a step's products need their whole size in it, which can give a false lack of growth. Growth can be very sensitive to those sizes: making one residue 7% smaller cut one cycle's a hundredfold, and giving fragments that differ only in H their own sizes, in place of one, moved some onsets by over 200 K, in several functionals alike. Growth counts as the film's where it's near its composition, the precursor doesn't go on depositing with its residues, and no one foreign solid stays favoured, with over one atom a nm² of its foreign elements on the face, through all the doses (in unlimited growth, the precursor's) of the last cycle, or of most of the last ones where they swing. One usually is after some dose, so a real film may be impure. Growth doesn't count as self-limited where a longer dose of the precursor, or of a co-reactant with Al or Zn, was found to raise the deposit steeply, to several layers. All four functionals put every checked deposition from a halide, a carbonyl or RuO4 too far uphill, by about half of its enthalpy's mean size, so a lack of growth, or etching, may be false even where they agree. This model missed our pass mark against published processes (70% of each outcome right, and temperatures within 50 K, better than guessing their median and 75% in order). So did an earlier version, whose cases guided its changes. It ran at its own doses, on flat faces, and is fitted to no case, but wasn't built blind to any. Growth counted, self-limited or not, at any temperature that the paper tried, unless one foreign solid stayed favoured. The figures are rev-vdW-DF2's. Its new cases are too few for a pass. Of 6 processes that grew the metal, it grew it in 3, but all of those are just old cases with one more dose. In 6 that grew an oxide or a nitride, it grew no metal, but nothing else either. For 7 precursors, its temperatures of decomposition were a mean 219 K from the published ones (42% of the absolute temperature; +162 K with its sign), or 120 K (23%; +40 K) if their carbon can become graphite, against 85 K for guessing their median. Many of the published ones are only upper bounds, and one is disputed. On the old cases, which are no test of the changes, it grew the metal in 19 of the 24 that did (RPBE in 4, and rev-vdW-DF2 in 2 if every adsorbate crowds every other), and wrongly in 3 of the 11 that didn't. It was off by 78 K (16%; +58 K) in 18 lowest reported temperatures of growth, against 47 K for guessing, and by 267 K (50%; +255 K) in 8 of decomposition, or 126 K (24%; +37 K) with graphite, against 86 K. Temperatures outside 50 to 650 °C count as those ends, and without graphite 9 of the 15 precursors didn't decompose below 650 °C. Most of the processes that grew the metal burn the ligands of Ru, Rh or Ir, and none confirms the model's growth from a chloride, or of a silicide or an aluminide. The model also missed our pass mark on published processes for Co, Cu, Ni, Pt, W and four nitrides, with no silicide or aluminide among them. They were listed beforehand, but the model was then changed after runs on closely related cycles, and a few weren't calculated. In rev-vdW-DF2 it grew the metal in 13 of 15 that did (7 if every adsorbate crowds every other, and 4 in RPBE), though two of those were only a Cu precursor's own decomposition. The count stayed at 13 until more of nitrogen's steps were added, which made it 14, but that came after these results had been seen, so the gain is no test. It grew the metal in just 2 of 12 more that had been set aside as poorer tests. It grew a conducting nitride in 2 of 10 that did, and only from 450 °C. Of 28 that gave an oxide, another nitride or nothing, it wrongly grew the conductor in 11 (4 with that crowding), and nothing in 14. With O₂ or O₃ as the only co-reactant, all 12 processes of Co, Cu, Ni and W really gave oxides, but it gave the metal in 7. It was off by a mean 122 K (23% of the absolute temperature; +89 K with its sign) in 11 lowest reported temperatures of growth, most of all on the nitrides, against 79 K for guessing their median. In 11 temperatures of decomposition, many only bounds and none on Cu or Ni, it was off by 264 K (51%; +264 K), or 135 K (26%; +84 K) with graphite, against 66 K. Those figures count as 650 °C the 2 that didn't grow below that, and the 7 that didn't decompose (1 with graphite)."], "members": [{"member": "CoSi(100)", "note": "None up to 923 K in RPBE. Perhaps lower in rev-vdW-DF2, r²SCAN+rVV10 and optB88-vdW. Any metal from the precursor by itself grows at this compound face's rates, though it would soon cover the face, so such growth may be false. The precursor's carbon has no sink in the model's main runs, so any that stays shuts the face, and limits the growth by assumption. A lack of deposition by the precursor alone, or a window's upper end, is therefore no sign that it's stable. In the other limit, if its carbon can also become graphite with no barrier, which may be too easy, the precursor alone still stops up to 650 °C in rev-vdW-DF2. Other residues, or fragments that don't reach bare C, can still shut the face, so that is no sign of stability either. Each functional takes free Co(acac)2 at its own lowest spin, with 1 unpaired electron in rev-vdW-DF2, but 3 in r²SCAN+rVV10. On the face they all began from rev-vdW-DF2's spin, so one that favours another may bind it too weakly, by up to several tenths of an eV.", "rev-vdW-DF2": 323.0, "r²SCAN+rVV10": 323.0, "optB88-vdW": 323.0}, {"member": "CoSi₂(110)", "note": "None up to 923 K in RPBE. Perhaps lower in rev-vdW-DF2, r²SCAN+rVV10 and optB88-vdW. The precursor's carbon has no sink in the model's main runs, so any that stays shuts the face, and limits the growth by assumption. A lack of deposition by the precursor alone, or a window's upper end, is therefore no sign that it's stable. In the other limit, if its carbon can also become graphite with no barrier, which may be too easy, the precursor alone still stops up to 650 °C in rev-vdW-DF2. Other residues, or fragments that don't reach bare C, can still shut the face, so that is no sign of stability either. Each functional takes free Co(acac)2 at its own lowest spin, with 1 unpaired electron in rev-vdW-DF2, but 3 in r²SCAN+rVV10. On the face they all began from rev-vdW-DF2's spin, so one that favours another may bind it too weakly, by up to several tenths of an eV. Near or below the simulated amounts of O*, DFT's layers rebuild the face or react, so their saturation is unsure, and a real face may go on reacting.", "rev-vdW-DF2": 323.0, "r²SCAN+rVV10": 323.0, "optB88-vdW": 323.0}, {"member": "CoSi₂(111)", "note": "None up to 923 K in RPBE. Perhaps lower in rev-vdW-DF2, r²SCAN+rVV10 and optB88-vdW. Any metal from the precursor by itself grows at this compound face's rates, though it would soon cover the face, so such growth may be false. The precursor's carbon has no sink in the model's main runs, so any that stays shuts the face, and limits the growth by assumption. A lack of deposition by the precursor alone, or a window's upper end, is therefore no sign that it's stable. In the other limit, if its carbon can also become graphite with no barrier, which may be too easy, the precursor alone still stops up to 650 °C in rev-vdW-DF2. Other residues, or fragments that don't reach bare C, can still shut the face, so that is no sign of stability either. Each functional takes free Co(acac)2 at its own lowest spin, with 1 unpaired electron in rev-vdW-DF2, but 3 in r²SCAN+rVV10. On the face they all began from rev-vdW-DF2's spin, so one that favours another may bind it too weakly, by up to several tenths of an eV. Near or below the simulated amounts of O*, DFT's layers rebuild the face or react, so their saturation is unsure, and a real face may go on reacting.", "rev-vdW-DF2": 323.0, "r²SCAN+rVV10": 323.0, "optB88-vdW": 323.0}], "agreement": {"margin": 25.0, "all methods": {"on_each_member's_sign": {"agree": 3, "disagree": 0}, "on_each_pair's_order": {"agree": 0, "disagree": 0, "too_close_to_tell": 3}}, "r²SCAN+rVV10 against rev-vdW-DF2": {"on_each_member's_sign": {"agree": 3, "disagree": 0}, "on_each_pair's_order": {"agree": 0, "disagree": 0, "too_close_to_tell": 3}, "mean_difference": 0.0, "mean_absolute_difference_as_percent_of_the_mean_size": 0.0, "mean_absolute_difference_in_changes_between_members_as_percent_of_their_mean_size": null}, "optB88-vdW against rev-vdW-DF2": {"on_each_member's_sign": {"agree": 3, "disagree": 0}, "on_each_pair's_order": {"agree": 0, "disagree": 0, "too_close_to_tell": 3}, "mean_difference": 0.0, "mean_absolute_difference_as_percent_of_the_mean_size": 0.0, "mean_absolute_difference_in_changes_between_members_as_percent_of_their_mean_size": null}}}, {"quantity": "the width of the film's window of self-limited growth up to 400 °C, in K (25 for each temperature in it)", "methods_and_checks": ["Our own mean-field simulations of thermal ALD on one face of the film, every 25 °C from 50 to 650 °C, with rate constants from plane-wave DFT: rev-vdW-DF2's structures and vibrations, and each functional's single points. Doses are 10 Pa of the precursor for 2 s and 100 Pa of each co-reactant for 10 s. optB88-vdW is close kin to rev-vdW-DF2, and RPBE has no dispersion, which can give a molecule a false barrier to landing. The model has only the film's own surface and buries free carbon only where a quantity says so, so it can miss the decomposition that ends a real window. It assumes that by-products never return, so that an uphill cycle can run, that a dose of Si or B limits itself, and that just one layer of a compound film can react in a cycle, and mixes freely. It also assumes that H and a co-reactant's own species don't crowd the precursor's, though in DFT's layers they do. Many windows rest on that, so a note gives rev-vdW-DF2's value with shared crowding where it differs. Each cycle has its own list of steps, whose choice can change a carbon-bearing precursor's growth hundreds of times, and decide whether there is any. A full layer can jam, since a step's products need their whole size in it, which can give a false lack of growth. Growth can be very sensitive to those sizes: making one residue 7% smaller cut one cycle's a hundredfold, and giving fragments that differ only in H their own sizes, in place of one, moved some onsets by over 200 K, in several functionals alike. Growth counts as the film's where it's near its composition, the precursor doesn't go on depositing with its residues, and no one foreign solid stays favoured, with over one atom a nm² of its foreign elements on the face, through all the doses (in unlimited growth, the precursor's) of the last cycle, or of most of the last ones where they swing. One usually is after some dose, so a real film may be impure. Growth doesn't count as self-limited where a longer dose of the precursor, or of a co-reactant with Al or Zn, was found to raise the deposit steeply, to several layers. All four functionals put every checked deposition from a halide, a carbonyl or RuO4 too far uphill, by about half of its enthalpy's mean size, so a lack of growth, or etching, may be false even where they agree. This model missed our pass mark against published processes (70% of each outcome right, and temperatures within 50 K, better than guessing their median and 75% in order). So did an earlier version, whose cases guided its changes. It ran at its own doses, on flat faces, and is fitted to no case, but wasn't built blind to any. Growth counted, self-limited or not, at any temperature that the paper tried, unless one foreign solid stayed favoured. The figures are rev-vdW-DF2's. Its new cases are too few for a pass. Of 6 processes that grew the metal, it grew it in 3, but all of those are just old cases with one more dose. In 6 that grew an oxide or a nitride, it grew no metal, but nothing else either. For 7 precursors, its temperatures of decomposition were a mean 219 K from the published ones (42% of the absolute temperature; +162 K with its sign), or 120 K (23%; +40 K) if their carbon can become graphite, against 85 K for guessing their median. Many of the published ones are only upper bounds, and one is disputed. On the old cases, which are no test of the changes, it grew the metal in 19 of the 24 that did (RPBE in 4, and rev-vdW-DF2 in 2 if every adsorbate crowds every other), and wrongly in 3 of the 11 that didn't. It was off by 78 K (16%; +58 K) in 18 lowest reported temperatures of growth, against 47 K for guessing, and by 267 K (50%; +255 K) in 8 of decomposition, or 126 K (24%; +37 K) with graphite, against 86 K. Temperatures outside 50 to 650 °C count as those ends, and without graphite 9 of the 15 precursors didn't decompose below 650 °C. Most of the processes that grew the metal burn the ligands of Ru, Rh or Ir, and none confirms the model's growth from a chloride, or of a silicide or an aluminide. The model also missed our pass mark on published processes for Co, Cu, Ni, Pt, W and four nitrides, with no silicide or aluminide among them. They were listed beforehand, but the model was then changed after runs on closely related cycles, and a few weren't calculated. In rev-vdW-DF2 it grew the metal in 13 of 15 that did (7 if every adsorbate crowds every other, and 4 in RPBE), though two of those were only a Cu precursor's own decomposition. The count stayed at 13 until more of nitrogen's steps were added, which made it 14, but that came after these results had been seen, so the gain is no test. It grew the metal in just 2 of 12 more that had been set aside as poorer tests. It grew a conducting nitride in 2 of 10 that did, and only from 450 °C. Of 28 that gave an oxide, another nitride or nothing, it wrongly grew the conductor in 11 (4 with that crowding), and nothing in 14. With O₂ or O₃ as the only co-reactant, all 12 processes of Co, Cu, Ni and W really gave oxides, but it gave the metal in 7. It was off by a mean 122 K (23% of the absolute temperature; +89 K with its sign) in 11 lowest reported temperatures of growth, most of all on the nitrides, against 79 K for guessing their median. In 11 temperatures of decomposition, many only bounds and none on Cu or Ni, it was off by 264 K (51%; +264 K), or 135 K (26%; +84 K) with graphite, against 66 K. Those figures count as 650 °C the 2 that didn't grow below that, and the 7 that didn't decompose (1 with graphite)."], "members": [{"member": "CoSi(100)", "note": "Any metal from the precursor by itself grows at this compound face's rates, though it would soon cover the face, so such growth may be false. The precursor's carbon has no sink in the model's main runs, so any that stays shuts the face, and limits the growth by assumption. A lack of deposition by the precursor alone, or a window's upper end, is therefore no sign that it's stable. In the other limit, if its carbon can also become graphite with no barrier, which may be too easy, the precursor alone still stops up to 650 °C in rev-vdW-DF2. Other residues, or fragments that don't reach bare C, can still shut the face, so that is no sign of stability either. Each functional takes free Co(acac)2 at its own lowest spin, with 1 unpaired electron in rev-vdW-DF2, but 3 in r²SCAN+rVV10. On the face they all began from rev-vdW-DF2's spin, so one that favours another may bind it too weakly, by up to several tenths of an eV.", "rev-vdW-DF2": 0.0, "r²SCAN+rVV10": 0.0, "optB88-vdW": 0.0, "RPBE": 0.0}, {"member": "CoSi₂(110)", "note": "The precursor's carbon has no sink in the model's main runs, so any that stays shuts the face, and limits the growth by assumption. A lack of deposition by the precursor alone, or a window's upper end, is therefore no sign that it's stable. In the other limit, if its carbon can also become graphite with no barrier, which may be too easy, the precursor alone still stops up to 650 °C in rev-vdW-DF2. Other residues, or fragments that don't reach bare C, can still shut the face, so that is no sign of stability either. Each functional takes free Co(acac)2 at its own lowest spin, with 1 unpaired electron in rev-vdW-DF2, but 3 in r²SCAN+rVV10. On the face they all began from rev-vdW-DF2's spin, so one that favours another may bind it too weakly, by up to several tenths of an eV. Near or below the simulated amounts of O*, DFT's layers rebuild the face or react, so their saturation is unsure, and a real face may go on reacting.", "rev-vdW-DF2": 0.0, "r²SCAN+rVV10": 0.0, "optB88-vdW": 0.0, "RPBE": 0.0}, {"member": "CoSi₂(111)", "note": "Any metal from the precursor by itself grows at this compound face's rates, though it would soon cover the face, so such growth may be false. The precursor's carbon has no sink in the model's main runs, so any that stays shuts the face, and limits the growth by assumption. A lack of deposition by the precursor alone, or a window's upper end, is therefore no sign that it's stable. In the other limit, if its carbon can also become graphite with no barrier, which may be too easy, the precursor alone still stops up to 650 °C in rev-vdW-DF2. Other residues, or fragments that don't reach bare C, can still shut the face, so that is no sign of stability either. Each functional takes free Co(acac)2 at its own lowest spin, with 1 unpaired electron in rev-vdW-DF2, but 3 in r²SCAN+rVV10. On the face they all began from rev-vdW-DF2's spin, so one that favours another may bind it too weakly, by up to several tenths of an eV. Near or below the simulated amounts of O*, DFT's layers rebuild the face or react, so their saturation is unsure, and a real face may go on reacting.", "rev-vdW-DF2": 0.0, "r²SCAN+rVV10": 0.0, "optB88-vdW": 0.0, "RPBE": 0.0}], "agreement": {"margin": 25.0, "all methods but RPBE": {"on_each_member's_sign": {"agree": 0, "disagree": 0, "too_close_to_tell": 3}, "on_each_pair's_order": {"agree": 0, "disagree": 0, "too_close_to_tell": 3}}, "all methods": {"on_each_member's_sign": {"agree": 0, "disagree": 0, "too_close_to_tell": 3}, "on_each_pair's_order": {"agree": 0, "disagree": 0, "too_close_to_tell": 3}}, "r²SCAN+rVV10 against rev-vdW-DF2": {"on_each_member's_sign": {"agree": 0, "disagree": 0, "too_close_to_tell": 3}, "on_each_pair's_order": {"agree": 0, "disagree": 0, "too_close_to_tell": 3}, "mean_difference": 0.0, "mean_absolute_difference_as_percent_of_the_mean_size": null, "mean_absolute_difference_in_changes_between_members_as_percent_of_their_mean_size": null}, "optB88-vdW against rev-vdW-DF2": {"on_each_member's_sign": {"agree": 0, "disagree": 0, "too_close_to_tell": 3}, "on_each_pair's_order": {"agree": 0, "disagree": 0, "too_close_to_tell": 3}, "mean_difference": 0.0, "mean_absolute_difference_as_percent_of_the_mean_size": null, "mean_absolute_difference_in_changes_between_members_as_percent_of_their_mean_size": null}, "RPBE against rev-vdW-DF2": {"on_each_member's_sign": {"agree": 0, "disagree": 0, "too_close_to_tell": 3}, "on_each_pair's_order": {"agree": 0, "disagree": 0, "too_close_to_tell": 3}, "mean_difference": 0.0, "mean_absolute_difference_as_percent_of_the_mean_size": null, "mean_absolute_difference_in_changes_between_members_as_percent_of_their_mean_size": null}}}]}